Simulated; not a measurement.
{"formula": "Pt7AlSi2", "space_group": "I4/mmm", "property": "Bader charges", "method": {"name": "r²SCAN, with Bader's analysis of the density", "program": "our DFT code", "known_error": "In our tests on over 100 crystals, our DFT code's and VASP's mean charges of an element differed by 0.01 e in the median, and by about 0.3 e at most, in perchlorates, where our DFT code's match a calculation with all the electrons."}, "notes": ["Sites are numbered by element in the order of the structure's list, and are given only where an element's atoms differ by 0.05 e or more.", "A Bader charge is not an oxidation state: in a salt it's usually smaller, and in an alloy it also counts how the atoms share the space.", "Our own script averages the atoms' charges, and gives any maximum of the density on a bond between two like atoms of a non-metal or metalloid to those atoms.", "Electrons between the atoms, as in an electride, count as an atom's unless the density has a maximum there.", "The values leave out spin–orbit coupling."], "structure": {"cell": {"a": 3.955, "c": 19.4}, "sites": [["Pt", "2a", 0, 0, 0], ["Pt", "4d", 0, 0.5, 0.25], ["Pt", "8g", 0, 0.5, 0.1009], ["Al", "2b", 0, 0, 0.5], ["Si", "4e", 0, 0, 0.1734]], "relaxed_in": "r²SCAN", "starting_structure": "a guess, made by putting other elements into another crystal's structure, and relaxing or resizing it with learned potentials"}, "values": {"mean_charges_e": {"Pt": -0.78, "Al": 2.15, "Si": 1.66}, "charges_of_unlike_sites_e": {"Pt1": -0.73, "Pt2": -0.73, "Pt3": -0.82}, "mean_basin_volumes_Å3": {"Pt": 18.8, "Al": 5.4, "Si": 7.3}}, "ground_state": {"method": "r²SCAN", "program": "our DFT code", "energy_above_hull_meV_per_atom": 10, "magnetic_order": "none"}, "run_times": {"this_property": ["Our DFT code, r²SCAN single point with Bader charges (10 atoms, 675 k-points): 33 s on 4 vCPUs (AMD EPYC)."]}}